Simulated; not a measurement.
{"formula": "Fr4CaMg3F12", "space_group": "R-3m", "property": "effective masses", "method": {"name": "r²SCAN without spin–orbit coupling or phonons, as the bare bands' conductivity masses, averaged over each edge's carriers at 300 K", "program": "The DFT code and BoltzTraP2 26.3.1"}, "notes": ["A carrier's mass is the harmonic mean over directions.", "The distance to the next band is the least at one k-point, among the states within 0.1 eV of the edge.", "Spin–orbit coupling on its heavy atoms can change the masses markedly.", "Values are capped at 50 mₑ. A heavier mass is only rough, and the interpolation's noise can make it far too light.", "Coordinates of k are in the reciprocal axes of the conventional cell.", "The remaining notes are on the crystal's structure and ground state.", "Nearly all the compounds of Fr from which the hull is built are copies of like elements' compounds, so a missing competing phase is likelier than usual.", "The gap of a halide in r²SCAN is typically 25 to 35% too narrow, by our tests.", "With spin–orbit coupling a gap in r²SCAN is usually too narrow, so it needn't be nearer the real one than the gap without."], "caution": "Some of these results are doubtful; see the notes after them.", "structure": {"cell": {"a": 6.338, "c": 30.022}, "sites": [["Fr", "6c", 0, 0, 0.1314], ["Fr", "6c", 0, 0, 0.2833], ["Ca", "3a", 0, 0, 0], ["Mg", "3b", 0, 0, 0.5], ["Mg", "6c", 0, 0, 0.4087], ["F", "18h", 0.1355, 0.8645, 0.4563], ["F", "18h", 0.1569, 0.8431, 0.6249]], "relaxed_in": "r²SCAN", "starting_structure": "a guess, made by putting other elements into another crystal's structure, with its cell estimated from like compounds, by learned potentials and a fit to DFT's volumes"}, "values": {"electron_mass_mₑ": 0.4, "electron_masses_by_direction_mₑ": {"in the ab plane": 0.41, "along c": 0.37}, "electron_density_of_states_mass_mₑ": 0.39, "effective_density_of_conduction_states_at_300_K_per_cm3": 6.2e+18, "conduction_bottom_at": "Γ", "distance_to_the_next_conduction_band_eV": 1.63, "hole_mass_mₑ": 7.0, "hole_masses_by_direction_mₑ": {"in the ab plane": 4.8, "along c": "over 50"}, "hole_density_of_states_mass_mₑ": 17, "effective_density_of_valence_states_at_300_K_per_cm3": 1.8e+21, "valence_top_at": "zone-boundary point k = (0, 0.5, 1)", "distance_to_the_next_valence_band_eV": 0.0}, "ground_state": {"method": "r²SCAN", "program": "dft", "energy_above_hull_meV_per_atom": 0, "magnetic_order": "none"}, "notes_on_the_results": {"notes": ["Holes, whose edge lies at the zone-boundary point k = (0, 0.5, 1): 4.76 mₑ in the ab plane and 160 along c, with a harmonic mean of 7.04. Their density-of-states mass, with all bands and valleys, is 17.0 mₑ. At the edge's own wavevector, the next band lies 0.11 eV lower. Among the states within 0.1 eV of the edge, that vertical distance falls to zero.", "HSE06 puts the valence top at zone-boundary point k = (0.5, 0, 0.5), so the holes' masses may differ from these.", "With spin–orbit coupling the valence top is at Γ, so the holes' masses may differ from these."], "on_the_method": {"known_error": "We have no test on bands as narrow as its holes', whose masses depend strongly on the functional, and whose real carriers often hop as small polarons, while in our tests the electrons' masses of 12 semiconductors were 8% off HSE06's."}}, "run_times": {"this_property": ["r²SCAN single point with band energies, 2 runs (20 atoms, 32 k-points): 17 s (bands at 1 k-point) and 33 s (bands at 28 k-points) on 4 vCPUs (Intel Xeon).", "r²SCAN single point with band energies, 4 runs (20 atoms, 32 k-points): from 10 s (bands at 64 k-points) to 70 s (bands at 320 k-points) on 16 vCPUs, summing to 2.6 min.", "BoltzTraP2, band interpolation and Boltzmann transport (20 atoms, 12 bands, 221 irreducible k-points): 6 s on 4 vCPUs (AMD EPYC).", "Together these used 46 vCPU-minutes."]}}